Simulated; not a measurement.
{"property": "migration barrier, by several methods", "host": "KI", "host_structure": "rock-salt", "defect": "vacancy of K", "charge": -1, "unpaired_electrons": 0, "definition": "One hop of an atom of K into the fully charged vacancy, over the shortest distance between two sites of that element (in r²SCAN's perfect crystal, 5.02 Å), counted from the lower of its two ends. It had one elastic band, and no other path or form was sought, so it needn't be the barrier to long-range diffusion. That charge needn't be the stable one.", "in_every_method": "The structures are r²SCAN's, in fixed supercells on the host's r²SCAN lattice, and the other methods' values are at those. A method shares the doubts of those that it builds on. There is no zero-point, thermal or spin–orbit term, and the two functionals have no added dispersion term. The supercells have no spin polarisation. A charged cell has a uniform background, and no correction, which would nearly cancel in a barrier.", "check_against_measurements": "The measured barriers were in cubic halides, LiH, MgO and SrTiO₃, and all but one were under 1 eV, so they say little of other oxides, nitrides or higher charges, whose errors may be several times as large.", "methods": [{"method": "r²SCAN", "program": "dft", "how": "Plane-wave PAW DFT at 520 eV, in 216 sites. The structures were relaxed with Γ alone, and the value is from single points with one mean-value k-point.", "known_error": "It missed 18 measured barriers of vacancies in simple salts and oxides by 0.10 eV on average (at worst 0.34 too low).", "barrier_eV": 0.6, "energies_of_the_band's_images_as_relaxed_eV": [0.0, 0.11, 0.45, 0.6, 0.45, 0.11, 0.0]}, {"method": "HSE06", "program": "dft", "how": "r²SCAN's value, plus the change from r²SCAN to HSE06 in self-consistent single points, in 64 sites at 520 eV with one mean-value k-point.", "known_error": "It missed 18 measured barriers of vacancies in simple salts and oxides by 0.12 eV on average (at worst 0.38 too low).", "barrier_eV": 0.56}, {"method": "RPA+ on r²SCAN's orbitals", "program": "dft", "how": "r²SCAN's value, plus the change from r²SCAN to exact exchange with random-phase correlation and a local short-range correction, evaluated once on r²SCAN's orbitals. That is for the whole cell of 64 sites at 500 eV, without the cores' correlation, at the one k-point (½, ½, 0).", "known_error": "It missed 18 measured barriers of vacancies in simple salts and oxides by 0.09 eV on average (at worst 0.33 too low). Another k-point moved its change by up to 0.24 eV in a test with a small gap, and by 0.03 or less in four others.", "barrier_eV": 0.62, "each_run_with_its_scf": ["20.0 minutes on 32 vCPUs, with 18 GiB", "17.5 minutes on 32 vCPUs, with 18 GiB"]}, {"method": "RPA+ on HSE06's orbitals", "program": "dft", "how": "HSE06's value, plus the change from HSE06 to exact exchange with random-phase correlation and a local short-range correction, evaluated once on HSE06's orbitals. That is for the whole cell of 64 sites at 500 eV, without the cores' correlation, at the one k-point (½, ½, 0).", "known_error": "It missed 18 measured barriers of vacancies in simple salts and oxides by 0.09 eV on average (at worst 0.34 too low). Other k-points moved its change by up to 0.05 eV in five hops in Si and Ge.", "barrier_eV": 0.62, "each_run_with_its_scf": ["26.0 minutes on 32 vCPUs, with 28 GiB", "22.7 minutes on 32 vCPUs, with 28 GiB"]}, {"method": "CCSD(T) embedded in RPA+", "program": "dft", "how": "The value in RPA+ on HSE06's orbitals, plus the change when coupled cluster with singles, doubles and perturbative triples replaces it for 64 electrons on and around 1 K and 7 I, in the same cell and at the same k-point. It keeps about 8 to 11 virtual natural orbitals for each occupied one, with an MP2 correction for more. The rest of the crystal stays in RPA+.", "known_error": "It missed 18 measured barriers of vacancies in simple salts and oxides by 0.09 eV on average (at worst 0.34 too low). A larger region or more virtual orbitals moved it by up to 0.03 eV in five simple closed-shell hops.", "barrier_eV": 0.62, "each_run_with_its_scf_and_rpa": ["32.5 minutes on 60 vCPUs, with 76 GiB", "67.5 minutes on 60 vCPUs, with 76 GiB"]}], "warnings_in_those_runs": {"datasets_by_core": "the datasets of I don't use the default core.", "correlation_precision": "With these settings, the correlated method runs partly below double precision."}, "structures": {"about": "r²SCAN's places in the smaller cell, in Å, of the atoms near the change, at the minimum and then at the saddle, where like atoms are paired by nearness. A star marks CCSD(T)'s region.", "unit_cell_ang": [[7.1, 0.0, 0.0], [0.0, 7.1, 0.0], [0.0, 0.0, 7.1]], "supercell_ang": [[14.2, 0.0, 0.0], [0.0, 14.2, 0.0], [0.0, 0.0, 14.2]], "atoms": ["K* 0.00 0.00 0.00 → -1.72 0.53 1.72", "I* 0.17 0.00 3.49 → 0.53 0.01 3.97", "I* -3.49 0.00 -0.17 → -3.97 0.00 -0.53", "I* 0.07 3.56 -0.07 → -0.12 3.49 0.12", "I* 0.07 -3.57 -0.07 → -0.05 -3.59 0.05", "I* 3.61 0.00 -0.08 → 3.49 -0.01 0.00", "I* 0.08 0.00 -3.61 → -0.01 -0.01 -3.49", "I* -3.49 3.66 3.49 → -3.32 3.49 3.32"]}, "run_times": ["r²SCAN relaxation of the crystal, in the DFT code (8 atoms): 14 s on 16 vCPUs (AMD EPYC).", "r²SCAN relaxation, in the DFT code, 4 runs (63 to 215 atoms): 25 to 152 s each on 16 vCPUs (AMD EPYC).", "r²SCAN elastic band, in the DFT code, 2 runs (63 to 215 atoms): 88 to 433 s each on 32 vCPUs (AMD EPYC).", "r²SCAN single point, in the DFT code, 4 runs (63 to 215 atoms): 16 to 243 s each on 16 vCPUs (AMD EPYC).", "HSE06 single point, in the DFT code, 2 runs (63 atoms): 136 to 139 s each on 16 vCPUs (AMD EPYC).", "RPA+ single point on r²SCAN's orbitals, in the DFT code, 2 runs (63 atoms): 1,050 to 1,204 s each on 32 vCPUs (AMD EPYC).", "RPA+ single point on HSE06's orbitals, in the DFT code, 2 runs (63 atoms): 1,364 to 1,559 s each on 32 vCPUs (AMD EPYC).", "CCSD(T) within RPA+ single point on HSE06's orbitals, in the DFT code, 2 runs (63 atoms): 1,949 to 4,052 s each on 60 vCPUs (AMD EPYC, Intel Xeon)."]}